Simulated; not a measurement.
{"property": "nucleation of a metal on a surface: a small cluster, flat against heaped", "metal": "Rh", "atoms": 4, "substrate": "monolayer 1T-PtSe₂", "series": ["Rh clusters on monolayer 1T-PtSe₂, by the number of atoms", "Clusters of 4 atoms on monolayer 1T-PtSe₂, by the metal", "Clusters of 4 Rh atoms, by the substrate"], "slab": "It's one free-standing layer. Its cell has 48 atoms.", "method": "Plane-wave PAW DFT, with a dipole correction, a 2×2 k-mesh and 0.03 eV of Gaussian smearing, from which the energies are extrapolated to none. r²SCAN+rVV10 (cutoff 570 eV) chose the structures. PBEsol (420 eV) and rev-vdW-DF2 (420 eV) relaxed those again wherever they give a value, with no wider search. Each of these has its own lattice constant. HSE06+D3(BJ) (420 eV) gives single points on r²SCAN+rVV10's structures. In the DFT code each final energy had a search for lower electronic states with collinear spins, which doesn't try every magnetic order. There is no spin–orbit, zero-point or thermal term, and no vibrations were calculated. The free atom is in each method's lowest state, which needn't be the real atom's.", "search": "The learned potentials PET-MAD-S v1.6.0 and PET-OMat-S v1.0.0 (with D3) and a third one relaxed 450 random, grown and altered starts, and any that split or came within 4.3 Å of its periodic image was dropped. r²SCAN+rVV10 at 450 eV on a 1×1 k-mesh shifted off Γ began to relax 23 of their low structures, and went on with 9, of which 4 had the full settings. A potential also chose some of the relaxations' steps, but every structure here ends on DFT's own forces (at most 0.06 eV/Å, or 0.08 in the other relaxed methods). The lone adatom was relaxed from a structure that another search had found.", "definitions": "A cluster is heaped if an atom sits on top of others, or stands over 1.2 Å above one and clearly further from the slab, so an upright one counts. Any other is called flat, and can be tilted, puckered or even three-dimensional. Either may be a saddle. One under which a bond of the slab has parted counts apart, as reacted. Reactions, alloying and defects weren't searched for. But for their difference, the energies are of the lower of flat and heaped, and a positive binding is a gain.", "known_errors": "This method missed our own marks against measurements. In r²SCAN+rVV10, dimers' binding on metals had a median error of 47% (0.09 eV; always guessing the measured median gives 34%), too strong in 6 of 14, with the right sign in 10 of 11 changes over 0.1 eV. Lone atoms' binding, nearly all on metals, had a median error of 26% (0.53 eV; always guessing the measured median gives 15%), too strong in 21 of 26, with the right sign in 48 of 62 changes over 0.1 eV. Whether the flat cluster of six is the lower gave the observed wetting in 50 of 59 pairs, and wrongly said 'wets' in 9 and 'does not wet' in 0, while guessing that metals alone are wetted gets 50. No nitride, silica or passivated face was among these. A search of twice the effort from another seed, on 25 random pairs of this sort, ended over 0.1 eV lower for 8 of 129 structures and as much higher for 1 (by at most 1.2 eV, or 11% of that one's binding against free atoms). It found 6 forms that the first hadn't, and missed 3. With a denser mesh (and a metal one layer thicker) or a wider sheet, the binding per atom of 12 clusters of four against free atoms moved by at most 0.09 eV (2%). Heaped less flat moved by at most 0.11 eV (10% of its mean size), but for one case whose new search missed the lowest heap, by 2.0 eV.", "doubts": ["Some of these results are doubtful; see the notes after them."], "note": "Its flat form's atoms differ in height by 0.8 Å, so that form isn't a level layer.", "energies_eV": {"heaped less flat, for the whole cluster (positive if flat is lower)": {"r²SCAN+rVV10": -0.38, "PBEsol": -0.46, "rev-vdW-DF2": -0.32, "HSE06+D3(BJ)": -0.44}, "binding per atom, against lone adatoms": {"r²SCAN+rVV10": 0.6, "PBEsol": 0.63, "rev-vdW-DF2": 0.56, "HSE06+D3(BJ)": 0.64}, "binding of the last atom, against a lone adatom": {"r²SCAN+rVV10": 1.22, "PBEsol": 1.42, "rev-vdW-DF2": 1.15}, "energy per atom over the bulk metal": {"r²SCAN+rVV10": 2.18, "PBEsol": 2.13, "rev-vdW-DF2": 2.1}, "binding per atom, against free atoms": {"r²SCAN+rVV10": 3.6, "PBEsol": 4.55, "rev-vdW-DF2": 4.01, "HSE06+D3(BJ)": 3.15}, "binding against two clusters, of 2 and 2 atoms": {"r²SCAN+rVV10": 1.74, "HSE06+D3(BJ)": 1.47}}, "agreement_on_the_sign": {"heaped less flat, for the whole cluster (positive if flat is lower)": "all 4 methods agree", "binding per atom, against lone adatoms": "all 4 methods agree"}, "reacted_over_the_lowest_intact_in_r²SCAN+rVV10_eV": -2.5, "structures_in_r²SCAN+rVV10": {"surface_cell_ang": [[14.74, 0.0], [7.37, 12.76]], "flat": {"shape": "planar", "raised_atoms": 0, "distances_between_neighbours_ang": [2.64, 2.77, 2.87, 3.13], "each_atom's_nearest_in_the_slab_ang": ["Se 2.31, Se 2.41", "Se 2.25, Se 2.49, Se 2.53", "Se 2.31, Se 2.43", "Se 2.26, Se 2.51, Se 2.51"], "heights_over_the_clean_slab's_highest_atom_but_H_ang": [1.97, 1.13, 1.96, 1.13], "largest_move_of_a_slab_atom_but_H_ang": 0.76, "bader_charge_e": 0.19, "atoms'_Hirshfeld_moments_muB": [0.6, 0.1, 0.7, 0.3], "moment_of_the_cell_muB": 2.0, "highest_filled_and_lowest_empty_level_on_the_mesh_from_the_vacuum_eV": [-4.54, -4.46], "binding_within_the_cluster_lifted_off_and_frozen_eV": 5.99, "binding_of_that_frozen_cluster_to_the_slab_eV": 8.05, "distance_to_its_periodic_image_ang": 11.1, "atoms_from_its_middle_ang": ["Rh -0.53 -1.82 0.42", "Rh 1.96 -0.68 -0.42", "Rh -1.80 0.49 0.42", "Rh 0.36 2.01 -0.42"], "nearest_slab_atoms_ang": ["Se -0.11 -0.10 -1.06", "Se -1.45 -2.97 -1.49", "Se -3.28 0.22 -1.49", "Se 4.02 0.17 -1.55", "Se 2.16 3.36 -1.55", "Se -1.40 3.42 -1.53", "Se 2.27 -2.93 -1.52", "Pt 2.35 -0.92 -3.06", "Pt 0.39 2.46 -3.06"]}, "heaped": {"shape": "three-dimensional", "raised_atoms": 1, "distances_between_neighbours_ang": [2.49, 2.54, 2.54, 2.78, 2.81, 2.82], "each_atom's_nearest_in_the_slab_ang": ["Se 2.35, Se 2.59, Se 2.60", "Se 3.63", "Se 2.34, Se 2.58, Se 2.61", "Se 2.34, Se 2.58, Se 2.61"], "heights_over_the_clean_slab's_highest_atom_but_H_ang": [1.2, 3.14, 1.2, 1.2], "largest_move_of_a_slab_atom_but_H_ang": 0.49, "bader_charge_e": 0.3, "atoms'_Hirshfeld_moments_muB": [0.7, 1.5, 0.7, 0.6], "moment_of_the_cell_muB": 4.0, "highest_filled_and_lowest_empty_level_on_the_mesh_from_the_vacuum_eV": [-4.63, -4.36], "binding_within_the_cluster_lifted_off_and_frozen_eV": 8.65, "binding_of_that_frozen_cluster_to_the_slab_eV": 5.76, "distance_to_its_periodic_image_ang": 11.9, "atoms_from_its_middle_ang": ["Rh -1.40 -0.81 -0.49", "Rh -0.05 -0.02 1.45", "Rh 0.03 1.62 -0.48", "Rh 1.42 -0.79 -0.48"], "nearest_slab_atoms_ang": ["Se 0.01 0.00 -2.17", "Se 1.74 3.11 -1.71", "Se 3.57 -0.05 -1.71", "Se -1.82 -3.07 -1.70", "Se -3.56 -0.04 -1.70", "Se 1.83 -3.06 -1.70", "Se -1.73 3.12 -1.69", "Pt -1.89 -1.09 -3.32", "Pt 0.00 2.20 -3.32", "Pt 1.91 -1.10 -3.32"]}, "reacted": {"shape": "three-dimensional", "distances_between_neighbours_ang": [2.63, 2.63, 2.71, 2.9], "each_atom's_nearest_in_the_slab_ang": ["Se 2.36, Se 2.44, Se 2.54, Se 2.59, Pt 2.60", "Se 2.36, Se 2.42, Se 2.44, Pt 2.66", "Se 2.32, Se 2.37, Se 2.47", "Se 2.42, Se 2.42, Se 2.47"], "heights_over_the_clean_slab's_highest_atom_but_H_ang": [0.14, 0.35, 0.26, 2.09], "slab_bonds_parted": {"Pt–Se": 5}, "largest_move_of_a_slab_atom_but_H_ang": 1.69, "bader_charge_e": 0.71, "atoms'_Hirshfeld_moments_muB": [0.1, 0.0, -0.1, 0.4], "moment_of_the_cell_muB": 0.0, "highest_filled_and_lowest_empty_level_on_the_mesh_from_the_vacuum_eV": [-4.98, -4.86], "distance_to_its_periodic_image_ang": 11.1, "atoms_from_its_middle_ang": ["Rh 1.66 -0.55 -0.57", "Rh 0.09 1.88 -0.36", "Rh -1.69 -1.24 -0.45", "Rh -0.05 -0.09 1.38"], "nearest_slab_atoms_ang": ["Se 0.22 -2.30 0.32", "Se 1.93 1.22 0.95", "Se -2.01 0.94 0.40", "Se -0.12 4.28 -0.78", "Se -3.90 -2.28 -0.83", "Se 1.58 -1.07 -3.05", "Se 3.73 -2.10 -0.60", "Pt 3.68 -0.07 -2.14", "Pt -0.43 0.18 -2.33", "Pt -2.07 -3.25 -2.18", "Pt 1.71 3.22 -2.17", "Pt -3.80 -0.11 -2.10", "Pt 1.74 -3.22 -1.73", "Pt -1.87 3.18 -2.16", "Se -2.07 -1.18 -3.55", "Se -0.08 2.23 -3.59"]}}, "states_in_HSE06+D3(BJ)": {"flat": {"moment_of_the_cell_muB": 2.0, "highest_filled_and_lowest_empty_level_on_the_mesh_from_the_vacuum_eV": [-4.68, -4.25]}, "heaped": {"moment_of_the_cell_muB": 4.0, "highest_filled_and_lowest_empty_level_on_the_mesh_from_the_vacuum_eV": [-4.89, -4.18]}, "clean slab": {"band_edges_from_the_vacuum_on_a_3x3_mesh_through_Gamma_eV": [-6.08, -4.12]}, "D3's_part_of_heaped_less_flat_which_can_jump_with_coordination_eV": 0.03}, "lone_adatom": {"binding_against_the_free_atom_eV": {"r²SCAN+rVV10": 3.01, "PBEsol": 3.91, "rev-vdW-DF2": 3.44, "HSE06+D3(BJ)": 2.52}, "in_r²SCAN+rVV10": {"each_atom's_nearest_in_the_slab_ang": ["Se 2.29, Se 2.52, Se 2.52, Pt 2.61"], "heights_over_the_clean_slab's_highest_atom_but_H_ang": [1.06], "largest_move_of_a_slab_atom_but_H_ang": 0.54, "bader_charge_e": 0.16, "atoms'_Hirshfeld_moments_muB": [0.5], "moment_of_the_cell_muB": 1.0, "highest_filled_and_lowest_empty_level_on_the_mesh_from_the_vacuum_eV": [-5.01, -4.84]}}, "free_atom's_unpaired_electrons": {"r²SCAN+rVV10": 3.0, "PBEsol": 3.0, "rev-vdW-DF2": 3.0, "HSE06+D3(BJ)": 3.0}, "bulk_metal_cohesive_energy_eV": {"r²SCAN+rVV10": 5.79, "PBEsol": 6.68, "rev-vdW-DF2": 6.11}, "clean_slab_in_r²SCAN+rVV10": {"band_edges_from_the_vacuum_on_a_3x3_mesh_through_Gamma_eV": [-5.95, -4.36]}, "other_runs": "Those of the lone adatom, the clean slab and the other references are in this pair's record of two atoms, and each smaller cluster's in its own.", "notes_on_the_results": {"doubts": ["With 2, 3 and 4 Rh a reacted structure lies lower in r²SCAN+rVV10, so the intact ones that the energies use are only metastable.", "The program questioned the state or energy of the flat cluster in HSE06+D3(BJ) (unconfirmed_state)."]}, "run_times": ["relaxations with a learned potential, and not DFT, 5 runs (52 atoms): 1 to 14 s each on one shared H100.", "search for a cluster's structures on the learned potential PET-MAD-S v1.6.0 (52 atoms): 174 s on 8 vCPUs (AMD EPYC).", "search for a cluster's structures on the learned potential PET-OMat-S v1.0.0 (52 atoms): 195 s on 8 vCPUs (Intel Xeon).", "r²SCAN+rVV10 points of a first look at a cluster, in the DFT code, 10 runs (52 atoms): 275 to 1,191 s each on 8 vCPUs (AMD EPYC, AMD EPYC 9755, Intel Xeon).", "r²SCAN+rVV10 points of a first look at a cluster (first steps chosen on PET-MAD-S v1.6.0, corrected to them), in the DFT code, 7 runs (52 atoms): 220 to 1,019 s each on 8 vCPUs (AMD EPYC, Intel Xeon).", "r²SCAN+rVV10 points of a first look at a cluster (first steps chosen on PET-OMat-S v1.0.0, corrected to them), in the DFT code, 6 runs (52 atoms): 342 to 614 s each on 8 vCPUs (AMD EPYC, Intel Xeon).", "r²SCAN+rVV10 points that relax a cluster, in the DFT code, 2 runs (52 atoms): 409 to 959 s each on 8 vCPUs (Intel Xeon).", "r²SCAN+rVV10 points that relax a cluster (first steps chosen on PET-OMat-S v1.0.0, corrected to them), in the DFT code, 3 runs (52 atoms): 207 to 369 s each on 8 vCPUs (AMD EPYC 9755, Intel Xeon).", "r²SCAN+rVV10 points that relax a cluster (first steps chosen on PET-MAD-S v1.6.0, corrected to them), in the DFT code, 4 runs (52 atoms): 185 to 751 s each on 8 vCPUs (AMD EPYC 9755, Intel Xeon).", "r²SCAN+rVV10 points that relax a cluster, with the search for lower states (first steps chosen on PET-MAD-S v1.6.0, corrected to them), in the DFT code, 2 runs (52 atoms): 913 to 2,952 s each on 16 vCPUs (AMD EPYC, Intel Xeon 6975P-C).", "r²SCAN+rVV10 points that relax a cluster, with the search for lower states, in the DFT code (52 atoms): 803 s on 16 vCPUs (AMD EPYC).", "r²SCAN+rVV10 points that relax a cluster, with the search for lower states (first steps chosen on PET-OMat-S v1.0.0, corrected to them), in the DFT code (52 atoms): 3,478 s on 16 vCPUs (AMD EPYC 9755).", "PBEsol points that relax a cluster, with the search for lower states (first steps chosen on PET-MAD-S v1.6.0, corrected to them), in the DFT code, 2 runs (52 atoms): 221 to 275 s each on 16 vCPUs (AMD EPYC).", "rev-vdW-DF2 points that relax a cluster, with the search for lower states (first steps chosen on PET-MAD-S v1.6.0, corrected to them), in the DFT code, 2 runs (52 atoms): 229 to 918 s each on 16 vCPUs (AMD EPYC, Intel Xeon).", "HSE06+D3(BJ) single point of a cluster on its slab, with the search for lower states, in the DFT code, 2 runs (52 atoms): 7,182 to 11,547 s each on 32 vCPUs (Intel Xeon).", "r²SCAN+rVV10 single points of a cluster lifted off its slab, with the search for lower states, in the DFT code, 2 runs (4 atoms): 977 to 1,045 s each on 8 vCPUs (AMD EPYC 9755)."]}